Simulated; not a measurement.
{"formula": "Ta2Rh5Ga", "space_group": "Pbam", "property": "plasma frequency and Fermi velocity", "method": {"name": "r²SCAN", "program": "The DFT code and BoltzTraP2 26.3.1", "known_error": "In our tests on 28 metals, its plasma frequencies missed the measured ones by 13% in the median and were mostly too high, most of all in the magnets Fe and FeSn, at 1.7 and 2.6 times the measured."}, "notes": ["BoltzTraP2 interpolated the bands from 396 irreducible k-points. The sums over the Fermi surface are at 300 K, without spin–orbit coupling. The plasma frequency is Drude's, unscreened. All electrons are taken to have one mean free path λ, which isn't calculated. Correlations that make electrons heavier are left out."], "structure": {"cell": {"a": 5.444, "b": 10.688, "c": 4}, "sites": [["Ta", "4g", 0.1855, 0.14, 0], ["Rh", "2b", 0, 0, 0.5], ["Rh", "4g", 0.1979, 0.3899, 0], ["Rh", "4h", 0.0648, 0.7445, 0.5], ["Ga", "2d", 0, 0.5, 0.5]], "relaxed_in": "r²SCAN", "starting_structure": "a guess, made by putting other elements into another crystal's structure, and relaxing or resizing it with learned potentials"}, "values": {"plasma_frequency_eV": 1.7, "rms_fermi_velocity_1e5_m_per_s": 3.58, "resistivity_times_mean_free_path_1e-16_ohm_m2": 64.4, "lowest_plasma_frequency_eV": 1.44, "highest_plasma_frequency_eV": 2.05, "resistivity_times_mean_free_path_along_best_axis_1e-16_ohm_m2": 43.8, "resistivity_times_mean_free_path_along_worst_axis_1e-16_ohm_m2": 88.4}, "ground_state": {"method": "r²SCAN", "program": "dft", "energy_above_hull_meV_per_atom": 0, "magnetic_order": "none"}, "notes_on_the_results": {"notes": ["The plasma frequency is 2.05 eV along c, 1.54 along b and 1.44 along a, with a root mean square of 1.70. On their own k-mesh, these sums have 0.13 states per eV and atom at the Fermi level.", "The resistivity times λ is 43.8 × 10⁻¹⁶ Ω m² along c, 80.5 along b and 88.4 along a, with a harmonic mean of 64.4."]}, "run_times": {"this_property": ["r²SCAN single point with band energies, 5 runs (16 atoms, 192 k-points): from 11 s (bands at 64 k-points) to 42 s (bands at 320 k-points) on 16 vCPUs, summing to 2.4 min.", "BoltzTraP2, band interpolation and Boltzmann transport, 3 runs (16 atoms, 8 bands): from 3 s (64 irreducible k-points) to 5 s (396 irreducible k-points) on 4 vCPUs (AMD EPYC), summing to 11 s.", "Together these used 38 vCPU-minutes."]}}